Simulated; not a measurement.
{"formula": "Cs2Ge4O7", "space_group": "P-3m1", "property": "relaxed structure and formation energy", "method": {"name": "r²SCAN", "program": "dft", "known_error": "On oxides and halides in our tests, it missed measured formation enthalpies by 0.07 eV per atom and volumes by 1% on average. Its competing phases and elements may have used any of our builds. Put on one zero, their energies agreed within 0.13 meV per atom in nine of ten, but about one magnetic run in fifty ended in another state."}, "notes": ["A learned potential took the relaxation's first steps, and DFT finished it. No distortion of lower symmetry was looked for, except any that an order of spins or orbitals brings, so the crystal may be unstable against one.", "The hull is built from a list of measured and predicted phases of these elements, in the same method. Most of those were relaxed by a learned potential and then loosely by DFT, which in a few left the potential's cell as it was.", "A label such as Ge1 counts that element's sites, in the structure's order.", "The formation energy is relative to bcc Cs, diamond Ge and O₂ molecules.", "Our list of phases has no other structure of this formula, so none was compared.", "The gap in r²SCAN is typically 20 to 30% too narrow, by our tests."], "structure": {"cell": {"a": 5.615, "c": 8.933}, "sites": [["Cs", "2d", "1/3", "2/3", 0.401], ["Ge", "2c", 0, 0, 0.1937], ["Ge", "2d", "1/3", "2/3", 0.8597], ["O", "1a", 0, 0, 0], ["O", "6i", 0.1698, 0.8302, 0.7387]], "relaxed_in": "r²SCAN", "before_relaxation": {"source": "a guess, made by putting other elements into another crystal's structure, and relaxing or resizing it with learned potentials", "space_group": "P-3m1", "cell": {"a": 5.61, "c": 8.993}, "sites": [["Cs", "2d", "1/3", "2/3", 0.4016], ["Ge", "2c", 0, 0, 0.1932], ["Ge", "2d", "1/3", "2/3", 0.8601], ["O", "1a", 0, 0, 0], ["O", "6i", 0.1698, 0.8302, 0.7391]]}}, "values": {"formation_energy_eV_per_atom": -1.76, "energy_above_hull_meV_per_atom": 0, "cohesive_energy_eV_per_atom": 4.59, "band_gap_eV": 3.74, "gap_is_direct": false, "least_direct_gap_eV": 3.88, "density_g_per_cm3": 4.55, "volume_Å3_per_atom": 18.76, "magnetic_order": "none", "dimensions_of_bonding": 3, "is_polar": false, "nearest_neighbours_Å": {"Ge–O": 1.73, "Cs–O": 3.07}, "neighbours": {"Cs": "9 O (6 at 3.07 and 3 at 3.41 Å)", "Ge1": "4 O (1 at 1.73 and 3 at 1.76 Å) [GeO₄ tetrahedron]", "Ge2": "3 O at 1.92 Å [GeO₃ trigonal pyramid]", "O1": "2 Ge at 1.73 Å (180° apart)", "O2": "2 Ge at 1.76 and 1.92 Å (126° apart) and 3 Cs (2 at 3.07 and 1 at 3.41 Å)"}, "shortest_distances_of_other_pairs_Å": {"Ge–Ge": 3.28, "Cs–Cs": 3.69, "Cs–Ge": 3.73}, "lowest_mixture_of_other_formulas": [{"formula": "Cs2Ge4O9", "space_group": "P6_3/m", "share_of_atoms": 0.577, "formation_energy_eV_per_atom": -1.894, "structure_is_by_analogy": true}, {"formula": "Cs2Ge2O5", "space_group": "C2/c", "share_of_atoms": 0.346, "formation_energy_eV_per_atom": -1.916, "structure_is_by_analogy": true}, {"formula": "Ge", "share_of_atoms": 0.077}], "energy_above_that_mixture_meV_per_atom": -4}, "notes_on_the_results": {"notes": ["Through its 4 O, Ge1 shares corners with 4 Ge (Ge–O–Ge 126 to 180°). Through its 3 O, Ge2 shares corners with 3 Ge (Ge–O–Ge 126°). That count leaves out Cs.", "The relaxed crystal is itself among the listed phases, one built by analogy with a form of Cs₂Pb₂Ge₂O₇.", "No moments survive from a start with parallel spins.", "The band gap is indirect, from a point near k = (0.18, 0.18, 0) to Γ. The least direct gap lies at a point near k = (0.31, 0.31, 0). Here k is in the reciprocal axes of the conventional cell."]}, "run_times": {"relaxation_and_ground_state": ["The learned potential PET-MAD, first guess at the structure, which DFT may not use (13 atoms): 26 s on 4 vCPUs (AMD EPYC).", "r²SCAN single point, 2 runs (13 atoms): 11 s (240 k-points) and 12 s (48 k-points, spin-polarised) on 4 vCPUs (AMD EPYC).", "r²SCAN relaxation (13 atoms, 48 k-points, 6 steps): 14 s on 4 vCPUs (AMD EPYC).", "r²SCAN single point with band energies, 3 runs (13 atoms, 48 k-points): from 7 s (bands at 19 k-points) to 10 s (bands at 39 k-points) on 4 vCPUs (AMD EPYC), summing to 24 s.", "Together these used 5.8 vCPU-minutes."]}}